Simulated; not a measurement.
{"series": "Adsorption of the hydrides of Si, P, S and Cl on Si(100)-(2×1), with one OH and one H on each dimer, and every OH on the same side of the row", "what_changes": "the element", "about": "These values are gathered from the members' own records, and the series may have further members that aren't given here. A pair of members is compared in the methods that have both. The methods disagree on it if two put it in opposite orders, each by more than any stated margin, and it's otherwise too close to tell if one is within that margin. Signs are counted likewise. A percentage is null where the mean size is within the margin. Agreement between methods doesn't show that they're right.", "quantities": [{"quantity": "adsorption energy, in eV", "methods_and_checks": ["Plane-wave PAW DFT, with one adsorbate in a periodic slab's cell. A learned potential proposed the poses, r²SCAN+rVV10 relaxed the best, and the other functionals took its lowest structure, which they relaxed again on metals and left as it was elsewhere, so another form may be lower in them. Each value is for the lowest structure found in which the adsorbate stays whole, counted from the clean slab and the free adsorbate, and is negative for binding. A member that reacted in every start, or in effect in its lowest structure, is missing. Reactions weren't searched for and no barrier was calculated, so a member with no remark on a lower product may be only metastable too. Members can also differ in their cell, as each one's coverage shows, and unlike surfaces in their slab's thickness and in how fully they're ended."], "members": [{"member": "SiH4", "note": "0.8 per nm²; no bond to the surface; counted from a metastable form of the clean slab; its class is unchecked against measurements", "r²SCAN+rVV10": -0.26, "rev-vdW-DF2": -0.25, "RPBE-D3": -0.22, "HSE06-D3": -0.33, "ωB97M-V": -0.32}, {"member": "PH3", "note": "0.8 per nm²; no bond to the surface; counted from a metastable form of the clean slab; its class is unchecked against measurements", "r²SCAN+rVV10": -0.32, "rev-vdW-DF2": -0.33, "RPBE-D3": -0.29, "HSE06-D3": -0.39, "ωB97M-V": -0.31}, {"member": "H2S", "note": "0.8 per nm²; hydrogen-bonded; counted from a metastable form of the clean slab; its class is unchecked against measurements", "r²SCAN+rVV10": -0.42, "rev-vdW-DF2": -0.42, "RPBE-D3": -0.39, "HSE06-D3": -0.47, "ωB97M-V": -0.37}, {"member": "HCl", "note": "0.8 per nm²; hydrogen-bonded; counted from a metastable form of the clean slab; its class is unchecked against measurements", "r²SCAN+rVV10": -0.53, "rev-vdW-DF2": -0.52, "RPBE-D3": -0.44, "HSE06-D3": -0.54, "ωB97M-V": -0.46}], "agreement": {"margin": 0.05, "all methods": {"on_each_member's_sign": {"agree": 4, "disagree": 0}, "on_each_pair's_order": {"agree": 3, "disagree": 0, "too_close_to_tell": 3}}, "rev-vdW-DF2 against r²SCAN+rVV10": {"on_each_member's_sign": {"agree": 4, "disagree": 0}, "on_each_pair's_order": {"agree": 6, "disagree": 0}, "mean_difference": 0.0025, "mean_absolute_difference_as_percent_of_the_mean_size": 2.0, "mean_absolute_difference_in_changes_between_members_as_percent_of_their_mean_size": 7.7}, "RPBE-D3 against r²SCAN+rVV10": {"on_each_member's_sign": {"agree": 4, "disagree": 0}, "on_each_pair's_order": {"agree": 5, "disagree": 0, "too_close_to_tell": 1}, "mean_difference": 0.0475, "mean_absolute_difference_as_percent_of_the_mean_size": 12.4, "mean_absolute_difference_in_changes_between_members_as_percent_of_their_mean_size": 20.9}, "HSE06-D3 against r²SCAN+rVV10": {"on_each_member's_sign": {"agree": 4, "disagree": 0}, "on_each_pair's_order": {"agree": 6, "disagree": 0}, "mean_difference": -0.05, "mean_absolute_difference_as_percent_of_the_mean_size": 13.1, "mean_absolute_difference_in_changes_between_members_as_percent_of_their_mean_size": 22.0}, "ωB97M-V against r²SCAN+rVV10": {"on_each_member's_sign": {"agree": 4, "disagree": 0}, "on_each_pair's_order": {"agree": 4, "disagree": 0, "too_close_to_tell": 2}, "mean_difference": 0.0175, "mean_absolute_difference_as_percent_of_the_mean_size": 12.4, "mean_absolute_difference_in_changes_between_members_as_percent_of_their_mean_size": 47.3}}}]}